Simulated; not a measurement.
{"reaction": "Ir(hfac)(CO)2 + N2O → IrO(hfac)(CO)2 + N2", "what": "Oxidation in the gas: N2O gives its O to the metal.", "abbreviations": {"hfac": "hexafluoroacetylacetonate, C5HO2F6"}, "about": "One reaction of two uncharged molecules in the gas. The first is a precursor for atomic layer or chemical vapour deposition, a fragment of one or the product of its earlier exchanges, and the other a co-reactant, etchant, by-product or radical that it may meet. Such reactions run where doses overlap, and are only analogues of those on a surface. The reaction was listed by rule, so the same pair may react faster in another way, and its molecules may never have been made. Each is taken as a monomer, though some, such as BH3 and many of Al's, dimerise. Formulas show which atoms are joined, and no multiple bonds.", "method": {"program": "PySCF 2.15.1, in Gaussian basis sets with density fitting. Elements beyond Kr have scalar-relativistic core potentials, and lighter ones no relativity.", "search": "The learned potential OrbMol-v2 searched each molecule's shapes, conformers and spins. It sought the path from random guesses with the bonds half made, and by drawing the free molecules together, and followed each saddle down on both sides. Isomers of one complex are taken to interconvert freely.", "structures": "The lowest few forms of each molecule and the lowest path's saddles were relaxed in ωB97X-D3(BJ), in def2-TZVP with def2-SVP on C and H. So were that path's intermediates, and the reactants' complex and the deepest one where the potential binds them by over 34 kJ/mol, in one whole spin. That functional also gave the harmonic vibrations (by finite differences), the dipoles, the Mayer bond orders and the Hirshfeld charges, whose free atoms are spherical, spin-restricted Hartree–Fock ones.", "energies": "Single points on those structures in def2-TZVPD, with no counterpoise correction. ωB97M-V is the main method, and each molecule has the spin that is lowest in it. Open shells are unrestricted, and so is a singlet saddle, pair's complex or molecule with a partly filled d shell, where ωB97X-D3(BJ) finds that lower. Those states were tested for stability only in that functional, from which the others start. The d⁰ molecules of Cr, Ru and Os were tested too, unless a doubt says otherwise, but are taken as open shells only where all four functionals prefer that by 8 kJ/mol or more, since exact exchange favours it. Other singlet molecules are restricted and untested. r²SCAN has no exact exchange, and usually puts barriers too low. Spin–orbit coupling is left out, but for the levels of free O, OH and halogen atoms, which are from separate first-order PBE0 runs in our DFT code.", "thermal_terms": "Ideal gases at 1 bar, of rigid rotors with unscaled harmonic vibrations, each in one conformer. The entropy of modes under about 100 cm⁻¹ is damped by Grimme's formula. All the methods share these terms.", "rates": "Transition-state theory from the free reactants over each saddle, with Eckart's tunnelling. That is in series with their meeting, as hard spheres 5 Å across, and with the products' parting, by detailed balance with such a meeting (or for a single product, with its falling apart at kT/h). They're forward rates, in the limit of high pressure, with any complex in a steady state. An error of 10 kJ/mol changes one eightfold at 300 °C. The shared entropies' error can be tenfold too, and isn't in the spread."}, "known_errors": ["Against measurements on small molecules, ωB97M-V missed three of our five marks. Its reaction enthalpies are off by 7 kJ/mol on average (8%) in 27 cases with no transition metal, which passed, and by 20 (24%) in 14 with one, which missed. Its 16 rates of abstraction are off threefold on average, which passed. Its 12 other rates are off twentyfold, and their changes between like cases by 106%, which missed. The worst are its only two of transition metals: Ti(NMe2)4 with NH3 is ten million times too slow, for no known reason, and Fe(CO)4 with H2, which changes spin, 20,000 times too fast. Its 20 activation energies are off by 7 kJ/mol (42%), which missed. In that order CCSD(T), which lacks that Ti case, is off by 6%, 16%, elevenfold, eightfold and 21%. Four more cases have no calculated rate. Nearly all the rates are of silanes and germanes, and none is of Mo, W, Ru, Rh or Ir, nor of an exchange between centres, a silylation, an addition to an oxo or a transfer of O.", "In 47 random cases with a rate, most of them small, a separate search from other random starts gave one over ten times higher in 1 (2%), by 300,000 times, and over ten times lower in 2.", "DFT refines only the potential's lowest saddle for a stage, unless that fails. "], "molecules": {"Ir(hfac)(CO)2": {"spin": "singlet", "charges_e": ["Ir +0.10"], "dipole_D": 0.32, "symmetry_number": 2}, "N2O": {"spin": "singlet", "reacting_bonds": ["N–O 1.18 Å, order 1.74"], "charges_e": ["N +0.22"], "dipole_D": 0.16, "symmetry_number": 1}, "IrO(hfac)(CO)2": {"spin": "singlet", "other_spins_over_it_kJ_mol": {"triplet": {"ωB97M-V": 39.0, "PW6B95-D3(BJ)": 42.2, "PBE0-D3(BJ)": 36.5, "r²SCAN-D4": 42.8}}, "reacting_bonds": ["Ir–O 1.77 Å, order 1.70"], "charges_e": ["Ir +0.33"], "dipole_D": 3.44, "symmetry_number": 1}, "N2": {"spin": "singlet", "dipole_D": 0.0, "symmetry_number": 2}}, "reaction_enthalpy_at_298_K_kJ_mol": {"ωB97M-V": 18.2, "PW6B95-D3(BJ)": 44.1, "PBE0-D3(BJ)": 61.4, "r²SCAN-D4": 40.6, "range": "43.2 kJ/mol, 105% of their mean size", "signs": "agree"}, "of_which_zero_point_kJ_mol": -10.0, "reaction_entropy_at_298_K_J_mol_K": 14.3, "ωB97M-V_reaction_free_energy_at_1_bar_kJ_mol": {"100 °C": 13.0, "200 °C": 11.6, "300 °C": 10.1, "400 °C": 8.6}, "paths": [{"whole_spin": "singlet", "tries": 672, "path": "The lowest found. A lower one may exist.", "stages": [{"saddle_between": "the reactants' complex and the products' complex, by descents on the potential, which has two saddles like this one, leading one to each side", "imaginary_mode_cm-1": "719i", "enthalpy_over_the_free_reactants_at_298_K_kJ_mol": {"ωB97M-V": 179.9, "PW6B95-D3(BJ)": 185.8, "PBE0-D3(BJ)": 194.4, "r²SCAN-D4": 165.2, "range": "29.2 kJ/mol, 16% of their mean size", "signs": "agree"}, "of_which_zero_point_kJ_mol": -8.6, "entropy_at_298_K_J_mol_K": -126.0, "parting": ["N–O 1.64 Å, order 0.54"], "forming": ["Ir–O 2.18 Å, order 0.54"], "charge_on_the_first_reactants_atoms_e": 0.2, "structure_Å": "Ir 0.00 0.00 0.00; C 1.43 -1.14 -0.31; O 2.32 -1.84 -0.48; C 0.31 0.86 -1.62; O 0.50 1.42 -2.59; O -1.61 1.23 0.37; C -2.21 1.33 1.47; C -2.04 0.56 2.63; H -2.65 0.79 3.50; C -1.17 -0.53 2.68; O -0.39 -0.95 1.78; C -1.12 -1.39 3.96; F 0.12 -1.39 4.45; F -1.95 -0.94 4.91; F -1.46 -2.66 3.67; C -3.26 2.47 1.47; F -2.65 3.64 1.23; F -3.91 2.56 2.63; F -4.16 2.25 0.50; N 1.18 3.10 3.26; N 1.45 2.49 2.39; O 1.16 1.42 1.18"}], "lowest_complexes_found": [{"what": "the products' complex", "enthalpy_over_the_free_reactants_at_298_K_kJ_mol": {"ωB97M-V": 87.7, "PW6B95-D3(BJ)": 106.0, "PBE0-D3(BJ)": 119.6, "r²SCAN-D4": 98.5, "range": "31.9 kJ/mol, 31% of their mean size", "signs": "agree"}, "entropy_at_298_K_J_mol_K": -101.7, "parting": ["N–O 3.32 Å, order 0.00"], "forming": ["Ir–O 1.96 Å, order 1.01"], "charge_on_the_first_reactants_atoms_e": 0.34, "spin_on_them": 0.54}]}], "rates": {"°C": [100, 200, 300, 400], "log10_rate_constant_cm3_per_molecule_and_s": {"ωB97M-V": [-38.1, -32.8, -29.3, -26.8], "PW6B95-D3(BJ)": [-39.0, -33.4, -29.8, -27.2], "PBE0-D3(BJ)": [-40.2, -34.4, -30.6, -27.9], "r²SCAN-D4": [-36.1, -31.2, -27.9, -25.6], "range": [4.1, 3.2, 2.7, 2.3]}, "ωB97M-V_log10_chance_per_collision": [-28.7, -23.4, -19.9, -17.4], "ωB97M-V_limited_at_300_°C_by": "a saddle", "ωB97M-V_tunnelling_factor_at_the_highest_saddle": [1.4, 1.2, 1.2, 1.1]}, "doubts": ["N2O's saddles are easily missed. In 49 such reactions of carbonyls, half as many tries again raised three rates (6%) by two to six powers of ten, so a far faster path may exist.", "Some of these results are doubtful; see the notes after them."], "notes_on_the_results": {"doubts": ["A complex mixes spins (⟨S²⟩ is 0.68 in ωB97M-V, for 0), so one determinant describes it poorly, and nothing was projected out."]}, "run_times": ["search over shapes, conformers and spins, with the learned potential OrbMol-v2, 4 runs (2 to 20 atoms): 12 to 104 s each on 4 vCPUs (AMD EPYC, Intel Xeon).", "ωB97X-D3(BJ) relaxations and vibrations, and single points in four functionals, in PySCF, 2 runs (19 to 20 atoms): 2,594 to 14,722 s each on 32 vCPUs (AMD EPYC).", "ωB97X-D3(BJ) relaxations and vibrations, and single points in four functionals, in PySCF, 2 runs (2 to 3 atoms): 9 to 39 s each on 4 vCPUs (AMD EPYC).", "search for a reaction's path, with the learned potential OrbMol-v2, 3 runs (22 atoms): 1,689 to 2,612 s each on 16 vCPUs (AMD EPYC).", "ωB97X-D3(BJ) saddle search and vibrations, and single points in four functionals, in PySCF, 2 runs (22 atoms): 4,661 to 8,429 s each on 32 vCPUs (AMD EPYC).", "ωB97X-D3(BJ) relaxation of a complex, its vibrations, and single points in four functionals, in PySCF (22 atoms): 31,459 s on 32 vCPUs (AMD EPYC)."]}